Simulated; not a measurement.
{"property": "how strain changes a point defect's energies", "host": "zinc-blende GaAs", "formula": "GaAs", "defect": "Bi on a site of Ga", "symbol": "Bi_Ga", "method": "Plane-wave PAW DFT, in a supercell of 256 sites with one k-point away from Γ, Gaussian smearing of 0.01 eV and no symmetry, at 0 K and without vibrations, dispersion or spin–orbit coupling. Each charge starts from its own lowest site, structure and spin, which a search of many sites, rebonded shapes and random moves had found in r²SCAN and HSE06, without strain. HSE06 relaxed the atoms to 0.005 eV/Å without strain, and to 0.01 at each strain of the series. DD-r²SCAN and r²SCAN each moved the atoms again, without strain. Each method has its own lattice and elastic constants, and its cutoff's middle is 390 eV in HSE06, 450 eV in DD-r²SCAN and 450 eV in r²SCAN. DD-r²SCAN is a dielectric-dependent global hybrid on r²SCAN, whose 8.6% of exact exchange is the inverse of r²SCAN's optical permittivity. G₀W₀ gives only the slope of the host's gap, on r²SCAN's orbitals and lattice and among 6×6×6 k-points, and warned that its gap or screening isn't converged. Each relaxed cell was searched for lower electronic states, with an open shell's net spin held. A strained one starts from the unstrained structure and magnetic order, so another form may come lower under strain. Dipoles come from the stress less the perfect supercell's, averaged over the defect's own symmetry. Charged formation energies have Kumagai and Oba's correction, with r²SCAN's static permittivity and its slope in the strain. Their dipoles take the band edge's own slope, in place of the program's estimated offset.", "known_error": "Against measurements, and as a share of their mean size, HSE06 missed the volumes of 12 dopants in Si, Ge, GaAs and diamond by 20% on average, the pressure shifts of 16 levels in Si, Ge, GaAs and InP by 19%, and the traceless dipoles of 6 defects in Si and diamond by 26%, with every clear sign right. Most of those levels' shifts are largely the band's own. No other host was checked, and so no oxide or nitride.", "definitions": "Strain and stress are positive in tension. The conventional cell's a lies along x and its b in the plane of x and y, and tensors are listed as xx, yy, zz, yz, xz and xy. The elastic dipole is minus the formation energy's slope in the strain, with the atoms' chemical potentials fixed. The relaxation volume is that energy's slope in the pressure, where 1 Å³ is 6.24 meV/GPa. It's the crystal's change of volume at a fixed number of sites. An atom's listed neighbours are only its nearest, and may leave out bonds that are over about a tenth longer. A charged defect's values depend on where its electrons go, and have the Fermi level tied to the valence band's top unless they name the conduction band. Where a strain splits either edge, dipoles and slopes take its mean, while the series takes the highest valence state and the lowest conduction one. Under biaxial strain the crystal is a film on the named plane with a free face, and under uniaxial stress a bar along the named direction with free sides, both by linear elasticity.", "notes": [], "host_crystal": {"space_group": "F-43m", "a_b_c_Å": {"HSE06": [5.684, 5.684, 5.684], "DD-r²SCAN": [5.658, 5.658, 5.658], "r²SCAN": [5.668, 5.668, 5.668]}, "volume_per_atom_Å3": {"HSE06": 22.95, "DD-r²SCAN": 22.64, "r²SCAN": 22.76}, "bulk_modulus_GPa": {"HSE06": 72, "DD-r²SCAN": 75, "r²SCAN": 72}, "elastic_constants_in_HSE06_GPa": {"C11": 117, "C12": 50, "C44": 60}, "band_gap_eV": {"HSE06": 1.28, "DD-r²SCAN": 1.4, "r²SCAN": 0.96}, "gap_under_pressure_meV_per_GPa": {"HSE06": 117.0, "DD-r²SCAN": 113.9, "r²SCAN": 110.7, "G₀W₀": 123.9}, "dipole_to_add_per_unit_charge_for_the_conduction_band_in_HSE06_eV": [8.4, 8.4, 8.4, 0.0, 0.0, 0.0]}, "states": [{"charge": 2, "net_spin_μB": 0, "structure_in_HSE06": {"point_group_within_0.04_Å": "-43m", "in_words": "One Bi has 4 As at 2.69 Å, and lies on a site of Ga, which in the perfect crystal has 4 neighbours at a mean 2.46 Å.", "nearest_atoms_Å": ["Bi 0.00 0.00 0.00", "As 1.55 1.55 -1.55", "As -1.55 1.55 1.55", "As 1.55 -1.55 1.55", "As -1.55 -1.55 -1.55"]}, "Bader_charges_and_volumes_in_HSE06": "Bi +0.54 e and 29.6 Å³; the perfect host's As -0.82 e and 29.4 Å³; the perfect host's Ga +0.82 e and 16.5 Å³", "elastic_dipole_eV": {"HSE06": [9.4, 9.4, 9.4, 0.0, 0.0, 0.0], "DD-r²SCAN": [9.9, 9.9, 9.9, 0.0, 0.0, 0.0], "r²SCAN": [9.9, 9.9, 9.9, 0.0, 0.0, 0.0]}, "relaxation_volume_Å3": {"HSE06": 20.8, "DD-r²SCAN": 21.1, "r²SCAN": 22.0}, "relaxation_volume_with_the_Fermi_level_at_the_conduction_band_Å3": {"HSE06": 58.3, "DD-r²SCAN": 57.6, "r²SCAN": 57.4}, "slopes_of_the_formation_energy": {"meV_per_%_of_biaxial_strain": {"(0 0 1)": {"HSE06": -108, "DD-r²SCAN": -113, "r²SCAN": -114}}, "meV_per_%_of_strain_under_uniaxial_stress": {"[1 1 0]": {"HSE06": -53, "DD-r²SCAN": -56, "r²SCAN": -56}}}}, {"charge": 1, "net_spin_μB": 1, "structure_in_HSE06": {"point_group_within_0.04_Å": "-43m", "in_words": "One Bi has 4 As at 2.75 Å, and lies on a site of Ga, which in the perfect crystal has 4 neighbours at a mean 2.46 Å. The largest moments, in μB, are 0.16 on As, 0.16 on As, 0.16 on As and 0.16 on As.", "nearest_atoms_Å": ["Bi 0.00 0.00 0.00", "As -1.59 1.58 1.58", "As 1.58 1.58 -1.59", "As 1.58 -1.59 1.58", "As -1.58 -1.58 -1.58"]}, "Bader_charges_and_volumes_in_HSE06": "Bi +0.64 e and 29.8 Å³", "elastic_dipole_eV": {"HSE06": [9.8, 9.8, 9.8, 0.0, 0.0, 0.0], "DD-r²SCAN": [10.3, 10.3, 10.3, 0.0, 0.0, 0.0], "r²SCAN": [10.2, 10.2, 10.2, 0.0, 0.0, 0.0]}, "relaxation_volume_Å3": {"HSE06": 21.7, "DD-r²SCAN": 22.0, "r²SCAN": 22.5}, "relaxation_volume_with_the_Fermi_level_at_the_conduction_band_Å3": {"HSE06": 40.4, "DD-r²SCAN": 40.2, "r²SCAN": 40.2}, "slopes_of_the_formation_energy": {"meV_per_%_of_biaxial_strain": {"(0 0 1)": {"HSE06": -112, "DD-r²SCAN": -118, "r²SCAN": -117}}, "meV_per_%_of_strain_under_uniaxial_stress": {"[1 1 0]": {"HSE06": -55, "DD-r²SCAN": -58, "r²SCAN": -57}}}}, {"charge": 0, "net_spin_μB": 0, "structure_in_HSE06": {"point_group_within_0.04_Å": "-43m", "in_words": "One Bi has 4 As at 2.79 Å, and lies on a site of Ga, which in the perfect crystal has 4 neighbours at a mean 2.46 Å. The host's other largest moves are As by 0.33 Å, As by 0.33 Å, As by 0.33 Å and As by 0.32 Å.", "nearest_atoms_Å": ["Bi 0.00 0.00 0.00", "As -1.61 -1.61 -1.61", "As 1.61 1.61 -1.61", "As 1.61 -1.61 1.61", "As -1.61 1.61 1.61"]}, "Bader_charges_and_volumes_in_HSE06": "Bi +0.72 e and 29.7 Å³", "elastic_dipole_eV": {"HSE06": [10.6, 10.6, 10.6, 0.0, 0.0, 0.0], "DD-r²SCAN": [11.1, 11.1, 11.1, 0.0, 0.0, 0.0], "r²SCAN": [10.9, 10.9, 10.9, 0.0, 0.0, 0.0]}, "relaxation_volume_Å3": {"HSE06": 23.6, "DD-r²SCAN": 23.8, "r²SCAN": 24.1}, "slopes_of_the_formation_energy": {"meV_per_%_of_biaxial_strain": {"(0 0 1)": {"HSE06": -122, "DD-r²SCAN": -127, "r²SCAN": -125}}, "meV_per_%_of_strain_under_uniaxial_stress": {"[1 1 0]": {"HSE06": -60, "DD-r²SCAN": -63, "r²SCAN": -61}}}}], "levels": [{"transition": "(+2/+1)", "above_the_valence_band_eV": {"HSE06": 0.3, "DD-r²SCAN": 0.24, "r²SCAN": 0.04}, "growth_of_its_distance_from_the_valence_band_meV_per_GPa": {"HSE06": 6, "DD-r²SCAN": 5, "r²SCAN": 3}, "growth_of_its_distance_from_the_conduction_band_meV_per_GPa": {"HSE06": 111, "DD-r²SCAN": 108, "r²SCAN": 107}}, {"transition": "(+1/0)", "above_the_valence_band_eV": {"HSE06": 0.74, "DD-r²SCAN": 0.74, "r²SCAN": 0.51}, "growth_of_its_distance_from_the_valence_band_meV_per_GPa": {"HSE06": 12, "DD-r²SCAN": 11, "r²SCAN": 10}, "growth_of_its_distance_from_the_conduction_band_meV_per_GPa": {"HSE06": 105, "DD-r²SCAN": 103, "r²SCAN": 100}}], "agreement_of_the_methods": "Each of the defect's volumes and slopes has 3 methods. Of the 15 that aren't close to zero, they agree on every sign, and their range is a median 5% of the largest size. They agree on the order of the charges' volumes.", "series_in_HSE06": {"hydrostatic_pressure": {"volume_change_%": [-1.5, 0.0, 1.5], "pressure_GPa": [1.12, 0.0, -1.04], "band_gap_eV": [1.413, 1.285, 1.158], "charge_+2": {"change_in_formation_energy_meV": [141, 0, -135], "the_same_at_the_conduction_band_meV": [398, 0, -389], "mean_distance_from_Bi_to_its_4_nearest_As_Å": [2.678, 2.689, 2.7]}, "charge_+1": {"change_in_formation_energy_meV": [148, 0, -142], "the_same_at_the_conduction_band_meV": [276, 0, -269], "mean_distance_from_Bi_to_its_4_nearest_As_Å": [2.734, 2.745, 2.756]}, "charge_0": {"change_in_formation_energy_meV": [161, 0, -157], "mean_distance_from_Bi_to_its_4_nearest_As_Å": [2.778, 2.788, 2.799]}, "(+2/+1)_above_the_valence_band_eV": [0.307, 0.3, 0.293], "(+1/0)_above_the_valence_band_eV": [0.756, 0.742, 0.728]}, "biaxial_strain_on_(0 0 1)": {"strain_%": [-2.0, -1.0, 0.0, 1.0, 2.0], "stress_GPa": [-2.67, -1.29, 0.0, 1.2, 2.32], "volume_change_per_unit_strain": 1.15, "band_gap_eV": [1.392, 1.342, 1.285, 1.114, 0.947], "rise_of_the_valence_top_beyond_its_mean_slope_meV": [82, 39, 0, 72, 141], "what_spin–orbit_coupling_would_add_to_that_rise_meV": [1, 1, 0, -29, -48], "charge_+2": {"change_in_formation_energy_meV": [375, 184, 0, 36, 64], "the_same_at_the_conduction_band_meV": [590, 298, 0, -305, -611], "mean_distance_from_Bi_to_its_4_nearest_As_Å": [2.672, 2.681, 2.689, 2.697, 2.706]}, "charge_+1": {"change_in_formation_energy_meV": [300, 149, 0, -41, -88], "the_same_at_the_conduction_band_meV": [407, 206, 0, -212, -426], "mean_distance_from_Bi_to_its_4_nearest_As_Å": [2.729, 2.737, 2.745, 2.754, 2.762]}, "charge_0": {"change_in_formation_energy_meV": [230, 119, 0, -125, -254], "mean_distance_from_Bi_to_its_4_nearest_As_Å": [2.773, 2.781, 2.788, 2.796, 2.804]}, "(+2/+1)_above_the_valence_band_eV": [0.225, 0.266, 0.3, 0.223, 0.148], "(+1/0)_above_the_valence_band_eV": [0.673, 0.712, 0.742, 0.659, 0.576]}, "uniaxial_stress_along_[1 1 0]": {"strain_%": [-1.0, 0.0, 1.0], "stress_GPa": [-1.25, 0.0, 1.19], "volume_change_per_unit_strain": 0.56, "band_gap_eV": [1.27, 1.285, 1.2], "rise_of_the_valence_top_beyond_its_mean_slope_meV": [59, 0, 34], "what_spin–orbit_coupling_would_add_to_that_rise_meV": [-24, 0, -7], "charge_+2": {"change_in_formation_energy_meV": [170, 0, 16], "the_same_at_the_conduction_band_meV": [141, 0, -153], "mean_distance_from_Bi_to_its_4_nearest_As_Å": [2.685, 2.689, 2.693]}, "charge_+1": {"change_in_formation_energy_meV": [111, 0, -24], "the_same_at_the_conduction_band_meV": [96, 0, -108], "mean_distance_from_Bi_to_its_4_nearest_As_Å": [2.741, 2.745, 2.75]}, "charge_0": {"change_in_formation_energy_meV": [54, 0, -66], "mean_distance_from_Bi_to_its_4_nearest_As_Å": [2.785, 2.788, 2.792]}, "(+2/+1)_above_the_valence_band_eV": [0.241, 0.3, 0.261], "(+1/0)_above_the_valence_band_eV": [0.685, 0.742, 0.7]}}, "run_times": ["HSE06 relaxation and search for lower states of the perfect supercell, in the DFT code (256 atoms): 90 s on one H200.", "HSE06 relaxation and search for lower states, in the DFT code, 3 runs (256 atoms): 90 to 133 s each on one H100.", "HSE06 relaxations and searches for lower states under strain of the perfect supercell, in the DFT code, 3 runs (256 atoms): 169 to 311 s each on one H200.", "HSE06 relaxations and searches for lower states under strain, in the DFT code, 3 runs (256 atoms): 621 to 658 s each on one H100.", "DD-r²SCAN relaxation and search for lower states of the perfect supercell, in the DFT code (256 atoms): 122 s on one H200.", "DD-r²SCAN relaxation and search for lower states, in the DFT code, 3 runs (256 atoms): 116 to 158 s each on one H100.", "r²SCAN relaxation and search for lower states of the perfect supercell, in the DFT code (256 atoms): 281 s on 32 vCPUs (AMD EPYC).", "r²SCAN relaxation and search for lower states, in the DFT code, 3 runs (256 atoms): 452 to 1,168 s each on 32 vCPUs (AMD EPYC 9755)."]}